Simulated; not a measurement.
{"series": "Core-level shifts of Sb in rutile SnO₂", "what_changes": "its site, its partner and the charge", "about": "These values are gathered from the members' own records, and the series may have further members that aren't given here. A pair of members is compared in the methods that have both. The methods disagree on it if two put it in opposite orders, each by more than any stated margin, and it's otherwise too close to tell if one is within that margin. Signs are counted likewise. A percentage is null where the mean size is within the margin. Agreement between methods doesn't show that they're right.", "quantities": [{"quantity": "its Sb 3d shift, against the line of Sb_Sn(+1) in the same crystal, in eV", "methods_and_checks": ["Each is a ΔSCF shift in VASP, with a whole core hole, on r²SCAN's structure in a cell of 120 sites, and is positive for a higher binding energy. A small v is a vacancy. This method missed its lab check: r²SCAN's shifts of hosts' atoms were a mean 56% off those measured for the same bonds at surfaces, at interfaces and in films, mostly too large at charged defects and too small at neutral ones, and its shifts of guests were 89% off. That of Si–H in silicon had the wrong sign, and no metal's line was checked."], "members": [{"member": "Al_Sn–Sb_Sn(0)", "note": "The Sb has 6 O at 1.99 to 2.03 Å.", "r²SCAN": -0.43, "HSE06": -0.43, "PBEsol": -0.41}, {"member": "Ga_Sn–Sb_Sn(0)", "note": "The Sb has 6 O at 1.98 to 2.03 Å.", "r²SCAN": -0.47, "HSE06": -0.47, "PBEsol": -0.44}, {"member": "In_Sn–Sb_Sn(0)", "note": "The Sb has 6 O at 1.96 to 2.01 Å.", "r²SCAN": -0.5, "HSE06": -0.51, "PBEsol": -0.48}, {"member": "N_O–Sb_Sn(0)", "note": "The Sb has 1 N at 1.96 Å and 5 O at 2.03 Å.", "r²SCAN": -0.86, "HSE06": -0.87, "PBEsol": -0.79}, {"member": "Sb_Sn–Zn_Sn(-1)", "note": "The Sb has 6 O at 1.94 to 2.04 Å.", "r²SCAN": -0.98, "HSE06": -0.99, "PBEsol": -0.93}, {"member": "Sb_Sn–v_O(+1)", "note": "The Sb has 5 O at 2.07 to 2.13 Å.", "r²SCAN": -1.19, "HSE06": -1.22, "PBEsol": -1.01}, {"member": "Sb_Sn–v_Sn(-3)", "note": "The Sb has 6 O at 1.89 to 2.07 Å.", "r²SCAN": -1.91, "HSE06": -1.92, "PBEsol": -1.82}], "agreement": {"margin": 0.1, "all methods": {"on_each_member's_sign": {"agree": 7, "disagree": 0}, "on_each_pair's_order": {"agree": 17, "disagree": 0, "too_close_to_tell": 4}}, "HSE06 against r²SCAN": {"on_each_member's_sign": {"agree": 7, "disagree": 0}, "on_each_pair's_order": {"agree": 18, "disagree": 0, "too_close_to_tell": 3}, "mean_difference": -0.01, "mean_absolute_difference_as_percent_of_the_mean_size": 1.1, "mean_absolute_difference_in_changes_between_members_as_percent_of_their_mean_size": 1.7}, "PBEsol against r²SCAN": {"on_each_member's_sign": {"agree": 7, "disagree": 0}, "on_each_pair's_order": {"agree": 17, "disagree": 0, "too_close_to_tell": 4}, "mean_difference": 0.0657, "mean_absolute_difference_as_percent_of_the_mean_size": 7.3, "mean_absolute_difference_in_changes_between_members_as_percent_of_their_mean_size": 10.4}}}]}